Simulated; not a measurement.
{"material": "R-3 In₆WO₁₂(0001) on P6₃/mmc GaS(0001)", "family": "junctions of semiconductors and insulators", "design": {"substrate": "GaS", "film": "In6WO12", "fit": 1}, "method": "One abrupt interface between two stoichiometric slabs in vacuum, at 0 K, with the film strained to the substrate. Indices are on the axes of each space group's standard setting. Each crystal was relaxed beforehand in r²SCAN+rVV10 in VASP. The learned potential PET-MAD ranked its faces and endings, and with D3 chose the arrangement, and but for magnetic metals and some other magnets set the film's thinning and inner displacements and each slab's far face, which DFT holds as they are. r²SCAN+rVV10 in our DFT code (PAW, 480 eV, dipole correction) relaxed up to 6 Å on each side of the interface, and the same atoms of each slab alone, for up to three pairs of endings. The values are those of the pair with the highest work of separation less the cost of its two cuts, which is the potential's less what the bare slabs gain in DFT. Band edges are those of the unstrained bulk crystals in HSE06, plus any spin–orbit shift from r²SCAN in VASP, lined up by the atoms' potentials in each slab's middle, and followed to the interface along any field there.", "check_against_measurements": {"summary": "The valence offsets were compared with published measurements on 103 pairs, whatever face was measured, and the conduction offsets on 40, many of them derived from measured gaps. They were 0.91 and 0.93 eV off (root mean square). Half of the valence offsets were within 0.38 eV, but 19 missed by over 1 eV, and the worst by 3.9 eV. Sorted afterwards, those with a face that is said to be made neutral by a partly filled plane, or with a warning of a field, did no better than predicting no change, and those with a gap of over 6 eV were about 1.2 eV off. The work and the dipole are unchecked. About a fifth of the library was added after this comparison: most of its magnets, ordered alloys and semimetals, every crystal of over 24 atoms, and those with Pr, Nd or a noble gas.", "properties": {"valence offset": {"bar": "missed, with a mean error in a change of 0.92 eV, against a bar of 0.35 and 1.76 for predicting no change", "least_change_taken_as_resolved": "0.95 eV"}, "conduction offset": {"bar": "missed, with a mean error in a change of 0.70 eV, against a bar of 0.35 and 1.42 for predicting no change", "least_change_taken_as_resolved": "0.95 eV"}}}, "warnings": ["Nothing tests how far the two crystals would react in time, or whether this interface could be grown. Other faces, endings or oxygen contents can give very different values."], "substrate": {"formula": "GaS", "space_group": "P6_3/mmc", "lattice_lengths_A": [3.578, 3.578, 15.471], "face": "(0001)", "cells_in_the_ending": 1, "outer_planes_before_relaxing": "S, Ga at 1.1 Å", "on_the_relaxed_bare_face": "each element's outermost atom lies at a depth of 0.0 Å for S and 1.1 Å for Ga", "hse06_gap_eV": 2.28, "r2scan_rvv10_gap_without_spin_orbit_coupling_eV": 1.82, "spin_orbit_coupling_included": true, "bare_ionisation_energy_eV": 6.06, "bare_electron_affinity_eV": 3.79}, "film": {"formula": "In6WO12", "space_group": "R-3", "lattice_lengths_A": [9.497, 9.497, 8.948], "face": "(0001)", "cells_in_the_ending": 1, "outer_planes_before_relaxing": "O₃, O₃ at 0.5 Å, In₃W at 0.9 Å, In₃ at 1.3 Å", "on_the_relaxed_bare_face": "each element's outermost atom lies at a depth of 0.0 Å for O, 0.8 Å for W and 0.9 Å for In", "note": "The lattice lengths are the unstrained crystal's, and the bare levels the strained film's.", "hse06_gap_eV": 3.72, "r2scan_rvv10_gap_without_spin_orbit_coupling_eV": 2.7, "spin_orbit_coupling_included": true, "bare_ionisation_energy_eV": 8.1, "bare_electron_affinity_eV": 4.38}, "fit": "1 cell of In₆WO₁₂(0001) on 7 of GaS(0001), with [11-20] along [5-4-10], in 77.6 Å² and 217 atoms; the film is strained by −0.3% and −0.3% in the plane and +0.4% along its normal", "values": {"valence_offset_eV": -1.46, "conduction_offset_eV": -0.02, "work_of_separation_J_per_m2": 0.38, "shortest_distance_across_A": 3.0, "interface_dipole_eV": 0.58, "alignment": "between types I and II, as the two conduction edges are nearly level"}, "standard_errors": {}, "definitions": {"valence_offset_eV": "The film's valence edge less the substrate's.", "conduction_offset_eV": "The film's conduction edge less the substrate's.", "work_of_separation_J_per_m2": "The energy to part the interface into two relaxed slabs, with the film still strained.", "shortest_distance_across_A": "The shortest distance between an atom of the substrate and one of the film.", "interface_dipole_eV": "How far joining raises the film's levels against the substrate's, from where a common vacuum level puts them."}, "search": ["the learned potential PET-MAD, with D3's dispersion, relaxed 32 placings, and has a work of separation of 0.39 J/m² for this one", "GaS ends, before relaxing and in one cell of its face, in S, Ga at 1.1 Å", "In₆WO₁₂ ends, before relaxing and in one cell of its face, in O₃, O₃ at 0.5 Å, In₃W at 0.9 Å, In₃ at 1.3 Å"], "other_endings": [], "bonding": "shortest distance across 3.00 Å (O–S, the film's atom first); contacts within 1.17 times their covalent radii and 0.7 Å of both atoms' shortest: none", "structure": {"cell_A": [[-1.789, 9.297, 0.0], [-7.157, -6.198, 0.0], [0.0, 0.0, 56.0]], "symbols": "S Ga Ga S S Ga Ga S S Ga Ga S S Ga Ga S S Ga Ga S S Ga Ga S S Ga Ga S S Ga Ga S S Ga Ga S S Ga Ga S S Ga Ga S S Ga Ga S S Ga Ga S S Ga Ga S S Ga Ga S S Ga Ga S S Ga Ga S S Ga Ga S S Ga Ga S S Ga Ga S S Ga Ga S O O O O O O In In In W In In In O O O O O O O O O O O O In In In W In In In O O O O O O O O O O O O In In In W In In In O O O O O O O O O O O O In In In W In In In O O O O O O O O O O O O In In In W In In In O O O O O O O O O O O O In In In W In In In O O O O O O O O O O O O In In In W In In In O O O O O O", "substrate_atoms": 84, "positions_from_the_learned_potential_A": [[-5.37, -1.03, 6.78], [-3.58, -2.06, 7.86], [-3.58, -2.07, 10.3], [-5.37, -1.03, 11.38], [-3.58, -2.07, 14.53], [-5.37, -1.03, 15.6], [-5.37, -1.03, 18.04], [-3.58, -2.07, 19.11], [-5.37, -1.03, 22.27], [-3.57, -2.07, 23.34], [-3.55, -2.08, 25.77], [-5.37, -1.04, 26.71], [-7.16, 2.07, 6.78], [-5.37, 1.04, 7.86], [-5.37, 1.03, 10.3], [-7.16, 2.07, 11.38], [-5.37, 1.03, 14.53], [-7.16, 2.07, 15.6], [-7.16, 2.07, 18.04], [-5.37, 1.03, 19.11], [-7.16, 2.07, 22.27], [-5.37, 1.04, 23.34], [-5.38, 1.05, 25.77], [-7.16, 2.06, 26.89], [-3.58, 2.07, 6.78], [-1.79, 1.04, 7.86], [-1.79, 1.03, 10.3], [-3.58, 2.07, 11.38], [-1.79, 1.03, 14.53], [-3.58, 2.07, 15.6], [-3.58, 2.07, 18.04], [-1.79, 1.03, 19.11], [-3.58, 2.07, 22.27], [-1.79, 1.03, 23.35], [-1.78, 1.02, 25.8], [-3.57, 2.06, 26.83], [-5.37, 5.17, 6.78], [-3.58, 4.13, 7.86], [-3.58, 4.13, 10.3], [-5.37, 5.16, 11.38], [-3.58, 4.13, 14.53], [-5.37, 5.16, 15.6], [-5.37, 5.16, 18.04], [-3.58, 4.13, 19.11], [-5.37, 5.16, 22.27], [-3.58, 4.13, 23.35], [-3.58, 4.12, 25.79], [-5.37, 5.15, 26.84], [-7.16, -4.13, 6.78], [-7.16, 4.13, 7.86], [-7.15, 4.13, 10.3], [-7.16, -4.13, 11.38], [-7.16, 4.13, 14.53], [-7.16, -4.13, 15.6], [-7.16, -4.13, 18.04], [-7.16, 4.13, 19.11], [-7.16, -4.13, 22.27], [-7.16, 4.13, 23.35], [-7.17, 4.12, 25.8], [-7.15, -4.14, 26.89], [-1.79, 5.17, 6.78], [-7.16, -2.06, 7.86], [-7.15, -2.07, 10.3], [-1.79, 5.16, 11.38], [-7.16, -2.07, 14.53], [-1.79, 5.16, 15.6], [-1.79, 5.16, 18.04], [-7.16, -2.07, 19.11], [-1.79, 5.16, 22.27], [-7.17, -2.08, 23.34], [-7.17, -2.09, 25.77], [-1.79, 5.16, 26.83], [-1.79, -1.03, 6.78], [-1.79, 7.23, 7.86], [-1.79, 7.23, 10.3], [-1.79, -1.03, 11.38], [-1.79, 7.23, 14.53], [-1.79, -1.03, 15.6], [-1.79, -1.03, 18.04], [-1.79, 7.23, 19.11], [-1.79, -1.03, 22.27], [-1.79, 7.23, 23.35], [-1.79, 7.24, 25.8], [-1.79, -1.04, 26.89], [-6.62, -2.1, 49.22], [-3.84, -1.62, 49.22], [-5.64, 0.55, 49.22], [-7.32, 4.13, 48.79], [-1.72, 0.85, 48.79], [-1.68, 7.34, 48.79], [-1.89, -1.18, 48.31], [-7.0, 2.01, 48.31], [-7.21, -4.01, 48.31], [-5.37, -1.06, 48.4], [-1.69, 5.46, 47.87], [-5.69, 5.06, 47.87], [-3.35, 1.8, 47.87], [-5.1, 2.91, 47.72], [-1.78, 3.38, 47.72], [-3.85, 6.02, 47.72], [-3.98, -0.16, 47.11], [-6.84, -0.31, 47.1], [-5.28, -2.71, 47.1], [-1.27, -1.01, 46.23], [-7.45, 2.46, 46.23], [-7.37, -4.63, 46.23], [-2.0, 5.28, 45.7], [-5.38, 4.89, 45.7], [-3.35, 2.15, 45.7], [-5.41, 2.86, 45.38], [-1.58, 3.14, 45.38], [-3.74, 6.32, 45.38], [-1.79, 9.27, 45.14], [-3.55, 0.15, 45.0], [-7.33, -0.09, 45.0], [-5.22, -3.25, 45.0], [-6.98, -2.23, 44.61], [-3.55, -1.87, 44.61], [-5.57, 0.92, 44.61], [-7.62, 3.99, 44.12], [-1.45, 0.66, 44.12], [-1.65, 7.67, 44.12], [-4.89, 3.19, 43.25], [-2.12, 3.42, 43.25], [-3.7, 5.71, 43.25], [-3.76, 0.11, 42.74], [-7.18, -0.26, 42.74], [-5.15, -3.03, 42.74], [-7.21, -2.29, 42.38], [-3.37, -2.05, 42.38], [-5.5, 1.16, 42.38], [-3.58, 4.11, 42.19], [-7.09, 4.3, 41.99], [-1.99, 0.96, 41.99], [-1.65, 7.05, 41.99], [-1.6, -1.19, 41.63], [-7.13, 2.27, 41.63], [-7.36, -4.25, 41.63], [-2.26, 5.02, 41.12], [-5.03, 4.79, 41.12], [-3.44, 2.51, 41.12], [-6.68, -1.97, 40.26], [-3.91, -1.75, 40.25], [-5.49, 0.54, 40.26], [-7.34, 4.24, 39.75], [-1.81, 0.78, 39.75], [-1.57, 7.3, 39.75], [-1.85, -1.26, 39.39], [-6.95, 2.08, 39.39], [-7.29, -4.01, 39.39], [-5.36, -1.06, 39.19], [-1.72, 5.33, 39.0], [-5.57, 5.09, 39.0], [-3.44, 1.89, 39.0], [-5.18, 2.94, 38.64], [-1.76, 3.3, 38.64], [-3.79, 6.08, 38.64], [-4.05, -0.15, 38.13], [-6.82, -0.37, 38.13], [-5.23, -2.66, 38.13], [-1.32, -0.94, 37.26], [-7.49, 2.38, 37.26], [-7.28, -4.62, 37.26], [-1.97, 5.27, 36.75], [-5.39, 4.91, 36.75], [-3.36, 2.13, 36.75], [-5.42, 2.87, 36.39], [-1.58, 3.12, 36.39], [-3.72, 6.32, 36.39], [-1.79, 9.27, 36.2], [-3.51, 0.17, 36.0], [-7.36, -0.07, 36.0], [-5.22, -3.28, 36.0], [-6.97, -2.23, 35.64], [-3.55, -1.86, 35.64], [-5.57, 0.91, 35.64], [-7.62, 3.99, 35.13], [-1.45, 0.66, 35.13], [-1.65, 7.67, 35.13], [-4.85, 3.15, 34.26], [-2.1, 3.48, 34.26], [-3.76, 5.7, 34.26], [-3.75, 0.11, 33.77], [-7.19, -0.24, 33.77], [-5.16, -3.05, 33.77], [-7.18, -2.28, 33.41], [-3.4, -2.02, 33.41], [-5.52, 1.13, 33.41], [-3.58, 4.11, 33.24], [-7.12, 4.31, 33.01], [-1.98, 0.94, 33.01], [-1.63, 7.07, 33.01], [-1.58, -1.19, 32.66], [-7.15, 2.29, 32.66], [-7.37, -4.27, 32.66], [-2.33, 5.12, 32.14], [-5.08, 4.68, 32.14], [-3.32, 2.52, 32.15], [-6.72, -1.97, 31.32], [-3.89, -1.81, 31.31], [-5.45, 0.6, 31.31], [-7.42, 4.25, 30.63], [-1.78, 0.71, 30.63], [-1.54, 7.37, 30.63], [-1.89, -1.36, 30.49], [-6.84, 2.1, 30.49], [-7.37, -3.91, 30.5], [-5.37, -1.06, 30.09], [-1.72, 5.29, 30.06], [-5.53, 5.14, 30.07], [-3.5, 1.9, 30.08], [-5.19, 3.02, 29.58], [-1.83, 3.25, 29.59], [-3.71, 6.05, 29.57], [-4.09, -0.05, 29.22], [-6.88, -0.47, 29.22], [-5.13, -2.66, 29.21]], "relaxed_positions_A": [[-5.37, -1.03, 6.78], [-3.58, -2.06, 7.86], [-3.58, -2.07, 10.3], [-5.37, -1.03, 11.38], [-3.58, -2.07, 14.53], [-5.37, -1.03, 15.6], [-5.37, -1.03, 18.04], [-3.58, -2.07, 19.11], [-5.37, -1.03, 22.27], [-3.57, -2.07, 23.34], [-3.56, -2.08, 25.77], [-5.37, -1.04, 26.71], [-7.16, 2.07, 6.78], [-5.37, 1.04, 7.86], [-5.37, 1.03, 10.3], [-7.16, 2.07, 11.38], [-5.37, 1.03, 14.53], [-7.16, 2.07, 15.6], [-7.16, 2.07, 18.04], [-5.37, 1.03, 19.11], [-7.16, 2.07, 22.27], [-5.37, 1.05, 23.34], [-5.37, 1.05, 25.77], [-7.16, 2.06, 26.89], [-3.58, 2.07, 6.78], [-1.79, 1.04, 7.86], [-1.79, 1.03, 10.3], [-3.58, 2.07, 11.38], [-1.79, 1.03, 14.53], [-3.58, 2.07, 15.6], [-3.58, 2.07, 18.04], [-1.79, 1.03, 19.11], [-3.58, 2.07, 22.27], [-1.79, 1.03, 23.34], [-1.78, 1.02, 25.79], [-3.57, 2.06, 26.84], [-5.37, 5.17, 6.78], [-3.58, 4.13, 7.86], [-3.58, 4.13, 10.3], [-5.37, 5.16, 11.38], [-3.58, 4.13, 14.53], [-5.37, 5.16, 15.6], [-5.37, 5.16, 18.04], [-3.58, 4.13, 19.11], [-5.37, 5.16, 22.27], [-3.58, 4.13, 23.34], [-3.58, 4.13, 25.78], [-5.37, 5.15, 26.84], [-7.16, -4.13, 6.78], [-7.16, 4.13, 7.86], [-7.15, 4.13, 10.3], [-7.16, -4.13, 11.38], [-7.16, 4.13, 14.53], [-7.16, -4.13, 15.6], [-7.16, -4.13, 18.04], [-7.16, 4.13, 19.11], [-7.16, -4.13, 22.27], [-7.16, 4.13, 23.34], [-7.17, 4.12, 25.79], [-7.16, -4.14, 26.89], [-1.79, 5.17, 6.78], [-7.16, -2.06, 7.86], [-7.15, -2.07, 10.3], [-1.79, 5.16, 11.38], [-7.16, -2.07, 14.53], [-1.79, 5.16, 15.6], [-1.79, 5.16, 18.04], [-7.16, -2.07, 19.11], [-1.79, 5.16, 22.27], [-7.17, -2.07, 23.34], [-7.17, -2.09, 25.77], [-1.79, 5.17, 26.84], [-1.79, -1.03, 6.78], [-1.79, 7.23, 7.86], [-1.79, 7.23, 10.3], [-1.79, -1.03, 11.38], [-1.79, 7.23, 14.53], [-1.79, -1.03, 15.6], [-1.79, -1.03, 18.04], [-1.79, 7.23, 19.11], [-1.79, -1.03, 22.27], [-1.79, 7.23, 23.34], [-1.79, 7.24, 25.79], [-1.79, -1.04, 26.88], [-6.62, -2.09, 49.19], [-3.84, -1.61, 49.19], [-5.64, 0.55, 49.19], [-7.32, 4.14, 48.75], [-1.72, 0.86, 48.75], [-1.69, 7.35, 48.75], [-1.89, -1.17, 48.28], [-7.0, 2.02, 48.28], [-7.21, -4.0, 48.28], [-5.37, -1.05, 48.37], [-1.69, 5.47, 47.84], [-5.69, 5.07, 47.84], [-3.35, 1.8, 47.84], [-5.1, 2.92, 47.69], [-1.78, 3.39, 47.69], [-3.85, 6.03, 47.69], [-3.98, -0.15, 47.07], [-6.84, -0.3, 47.07], [-5.28, -2.71, 47.07], [-1.27, -1.01, 46.2], [-7.45, 2.47, 46.19], [-7.37, -4.62, 46.19], [-2.0, 5.28, 45.67], [-5.38, 4.89, 45.67], [-3.35, 2.16, 45.67], [-5.41, 2.86, 45.35], [-1.58, 3.15, 45.35], [-3.74, 6.32, 45.35], [-1.79, 9.28, 45.11], [-3.55, 0.16, 44.97], [-7.33, -0.08, 44.96], [-5.23, -3.24, 44.97], [-6.98, -2.22, 44.57], [-3.55, -1.87, 44.57], [-5.57, 0.93, 44.57], [-7.63, 3.99, 44.09], [-1.45, 0.67, 44.09], [-1.66, 7.68, 44.09], [-4.9, 3.2, 43.22], [-2.13, 3.43, 43.22], [-3.71, 5.71, 43.22], [-3.76, 0.12, 42.71], [-7.18, -0.25, 42.71], [-5.15, -3.03, 42.71], [-7.22, -2.28, 42.35], [-3.37, -2.04, 42.35], [-5.51, 1.17, 42.35], [-3.58, 4.11, 42.15], [-7.09, 4.31, 41.96], [-1.99, 0.97, 41.96], [-1.65, 7.06, 41.96], [-1.6, -1.19, 41.6], [-7.13, 2.27, 41.6], [-7.37, -4.25, 41.6], [-2.26, 5.03, 41.09], [-5.03, 4.8, 41.09], [-3.45, 2.51, 41.09], [-6.69, -1.96, 40.22], [-3.92, -1.74, 40.22], [-5.5, 0.55, 40.22], [-7.34, 4.25, 39.71], [-1.81, 0.78, 39.71], [-1.58, 7.3, 39.71], [-1.85, -1.25, 39.35], [-6.95, 2.09, 39.35], [-7.3, -4.0, 39.35], [-5.37, -1.05, 39.16], [-1.73, 5.34, 38.96], [-5.57, 5.1, 38.96], [-3.44, 1.89, 38.96], [-5.18, 2.94, 38.6], [-1.76, 3.31, 38.6], [-3.79, 6.08, 38.6], [-4.05, -0.14, 38.1], [-6.82, -0.37, 38.1], [-5.23, -2.65, 38.1], [-1.32, -0.93, 37.23], [-7.49, 2.39, 37.23], [-7.28, -4.62, 37.23], [-1.97, 5.28, 36.72], [-5.39, 4.92, 36.72], [-3.37, 2.14, 36.72], [-5.43, 2.88, 36.36], [-1.59, 3.13, 36.36], [-3.72, 6.33, 36.36], [-1.79, 9.28, 36.16], [-3.52, 0.18, 35.97], [-7.36, -0.06, 35.97], [-5.23, -3.27, 35.97], [-6.97, -2.22, 35.61], [-3.55, -1.86, 35.61], [-5.58, 0.92, 35.61], [-7.63, 3.99, 35.1], [-1.45, 0.67, 35.1], [-1.66, 7.68, 35.1], [-4.85, 3.15, 34.24], [-2.1, 3.49, 34.24], [-3.77, 5.7, 34.24], [-3.75, 0.12, 33.75], [-7.19, -0.24, 33.75], [-5.16, -3.04, 33.75], [-7.19, -2.27, 33.37], [-3.4, -2.02, 33.37], [-5.51, 1.14, 33.37], [-3.58, 4.11, 33.19], [-7.12, 4.32, 32.96], [-1.98, 0.94, 32.96], [-1.63, 7.08, 32.96], [-1.58, -1.18, 32.63], [-7.14, 2.29, 32.63], [-7.37, -4.26, 32.63], [-2.33, 5.13, 32.11], [-5.08, 4.68, 32.11], [-3.32, 2.53, 32.11], [-6.73, -1.96, 31.3], [-3.89, -1.79, 31.3], [-5.47, 0.59, 31.3], [-7.42, 4.24, 30.61], [-1.77, 0.73, 30.61], [-1.55, 7.38, 30.61], [-1.91, -1.34, 30.45], [-6.84, 2.09, 30.45], [-7.34, -3.9, 30.45], [-5.37, -1.05, 30.07], [-1.73, 5.31, 30.02], [-5.53, 5.12, 30.02], [-3.47, 1.92, 30.02], [-5.19, 3.01, 29.57], [-1.82, 3.27, 29.57], [-3.73, 6.06, 29.56], [-4.06, -0.06, 29.23], [-6.87, -0.42, 29.22], [-5.16, -2.67, 29.22]], "largest_force_eV_per_A": 0.051}, "run_times": ["structure search with the learned potential PET-MAD and D3 (217 atoms): 440 s on 16 vCPUs (AMD EPYC).", "r²SCAN+rVV10 potentials and edges of a bulk crystal in our DFT code, 2 runs (8 to 19 atoms): 5 to 9 s each on 16 vCPUs (AMD EPYC, Intel Xeon).", "HSE06 band edges of a bulk crystal in our DFT code (8 atoms): 5 s on 16 vCPUs (AMD EPYC).", "HSE06 band edges of a bulk crystal in our DFT code (19 atoms): 12 s on 60 vCPUs (AMD EPYC).", "r²SCAN+rVV10 relaxation of a slab in our DFT code, 3 runs (84 to 217 atoms): 38 to 1,841 s each on 16 vCPUs (Intel Xeon).", "r²SCAN+rVV10 single point of a slab in our DFT code (217 atoms): 630 s on 60 vCPUs (Intel Xeon).", "r²SCAN+rVV10 single point of a slab in our DFT code, 2 runs (84 to 133 atoms): 65 to 397 s each on 16 vCPUs (AMD EPYC, Intel Xeon)."]}